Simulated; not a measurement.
{"material": "I-42d ZnSnP₂(100) on Cmcm InVO₄(011)", "family": "junctions of semiconductors and insulators", "design": {"substrate": "InVO4", "film": "ZnSnP2", "fit": 1}, "method": "One abrupt interface between two stoichiometric slabs in vacuum, at 0 K, with the film strained to the substrate. Indices are on the axes of each space group's standard setting. Each crystal was relaxed beforehand in r²SCAN+rVV10 in VASP. The learned potential PET-MAD ranked its faces and endings, and with D3 chose the arrangement, and but for magnetic metals and some other magnets set the film's thinning and inner displacements and each slab's far face, which DFT holds as they are. r²SCAN+rVV10 in our DFT code (PAW, 480 eV, dipole correction) relaxed up to 6 Å on each side of the interface, and the same atoms of each slab alone, for up to three pairs of endings. The values are those of the pair with the highest work of separation less the cost of its two cuts, which is the potential's less what the bare slabs gain in DFT. Band edges are those of the unstrained bulk crystals in HSE06, plus any spin–orbit shift from r²SCAN in VASP, lined up by the atoms' potentials in each slab's middle, and followed to the interface along any field there.", "check_against_measurements": {"summary": "The valence offsets were compared with published measurements on 103 pairs, whatever face was measured, and the conduction offsets on 40, many of them derived from measured gaps. They were 0.91 and 0.93 eV off (root mean square). Half of the valence offsets were within 0.38 eV, but 19 missed by over 1 eV, and the worst by 3.9 eV. Sorted afterwards, those with a face that is said to be made neutral by a partly filled plane, or with a warning of a field, did no better than predicting no change, and those with a gap of over 6 eV were about 1.2 eV off. The work and the dipole are unchecked. About a fifth of the library was added after this comparison: most of its magnets, ordered alloys and semimetals, every crystal of over 24 atoms, and those with Pr, Nd or a noble gas.", "properties": {"valence offset": {"bar": "missed, with a mean error in a change of 0.92 eV, against a bar of 0.35 and 1.76 for predicting no change", "least_change_taken_as_resolved": "0.95 eV"}, "conduction offset": {"bar": "missed, with a mean error in a change of 0.70 eV, against a bar of 0.35 and 1.42 for predicting no change", "least_change_taken_as_resolved": "0.95 eV"}}}, "warnings": ["Nothing tests how far the two crystals would react in time, or whether this interface could be grown. Other faces, endings or oxygen contents can give very different values."], "caution": "Some of these results are doubtful; see the notes after them.", "substrate": {"formula": "InVO4", "space_group": "Cmcm", "lattice_lengths_A": [5.751, 8.446, 6.621], "face": "(011)", "cells_in_the_ending": 1, "outer_planes_before_relaxing": "O₄, V at 0.6 Å, In₂ at 1.2 Å, V at 1.8 Å (the cut goes through a plane of O₆, and leaves it partly filled, with O₄)", "on_the_relaxed_bare_face": "each element's outermost atom lies at a depth of 0.0 Å for O, 0.6 Å for V and 1.3 Å for In", "hse06_gap_eV": 4.65, "r2scan_rvv10_gap_without_spin_orbit_coupling_eV": 3.53, "spin_orbit_coupling_included": true, "bare_ionisation_energy_eV": 9.04, "bare_electron_affinity_eV": 4.39}, "film": {"formula": "ZnSnP2", "space_group": "I-42d", "lattice_lengths_A": [5.631, 5.631, 11.285], "face": "(100)", "cells_in_the_ending": 1, "outer_planes_before_relaxing": "P₂, Zn₂Sn₂ at 1.5 Å, P₄ at 2.9 Å (the cut goes through a plane of P₄, and leaves it partly filled, with P₂)", "on_the_relaxed_bare_face": "each element's outermost atom lies at a depth of 0.0 Å for P, 1.5 Å for Sn and 1.7 Å for Zn", "note": "The lattice lengths are the unstrained crystal's, and the bare levels the strained film's.", "hse06_gap_eV": 1.72, "r2scan_rvv10_gap_without_spin_orbit_coupling_eV": 1.29, "spin_orbit_coupling_included": true, "bare_ionisation_energy_eV": 5.54, "bare_electron_affinity_eV": 3.83}, "fit": "1 cell of ZnSnP₂(100) on 1 of InVO₄(011), with [010] along [100], in 61.7 Å² and 148 atoms; the film is strained by +2.1% and −4.9% in the plane and +1.7% along its normal", "values": {"valence_offset_eV": 2.69, "conduction_offset_eV": -0.24, "work_of_separation_J_per_m2": 1.09, "shortest_distance_across_A": 1.96, "interface_dipole_eV": -0.81, "alignment": "straddling (type I), with the lower conduction edge in ZnSnP₂ and the higher valence edge in ZnSnP₂"}, "standard_errors": {}, "definitions": {"valence_offset_eV": "The film's valence edge less the substrate's.", "conduction_offset_eV": "The film's conduction edge less the substrate's.", "work_of_separation_J_per_m2": "The energy to part the interface into two relaxed slabs, with the film still strained.", "shortest_distance_across_A": "The shortest distance between an atom of the substrate and one of the film.", "interface_dipole_eV": "How far joining raises the film's levels against the substrate's, from where a common vacuum level puts them."}, "search": ["the learned potential PET-MAD, with D3's dispersion, relaxed 32 placings, and has a work of separation of 1.00 J/m² for this one", "InVO₄ ends, before relaxing and in one cell of its face, in O₄, V at 0.6 Å, In₂ at 1.2 Å, V at 1.8 Å (the cut goes through a plane of O₆, and leaves it partly filled, with O₄)", "ZnSnP₂ ends, before relaxing and in one cell of its face, in P₂, Zn₂Sn₂ at 1.5 Å, P₄ at 2.9 Å (the cut goes through a plane of P₄, and leaves it partly filled, with P₂)"], "other_endings": [], "bonding": "shortest distance across 1.96 Å (Zn–O, the film's atom first); contacts within 1.17 times their covalent radii and 0.7 Å of both atoms' shortest: Zn–O 3.2 per nm² at 1.96–2.15 Å, P–In 1.6 per nm² at 2.52 Å, Sn–In 1.6 per nm² at 3.21 Å", "structure": {"cell_A": [[5.751, 0.0, 0.0], [0.0, 10.732, 0.0], [0.0, 0.0, 56.0]], "symbols": "O O O O V In In V O O O O O O O O V In In V O O O O O O O O V In In V O O O O O O O O V In In V O O O O O O O O V In In V O O O O O O O O V In In V O O O O O O O O V In In V O O O O P P Zn Zn Sn Sn P P P P Zn Zn Sn Sn P P P P Zn Zn Sn Sn P P P P Zn Zn Sn Sn P P P P Zn Zn Sn Sn P P P P Zn Zn Sn Sn P P P P Zn Zn Sn Sn P P P P Zn Zn Sn Sn P P", "substrate_atoms": 84, "positions_from_the_learned_potential_A": [[4.36, 2.77, 7.5], [1.38, 2.78, 7.51], [0.0, 0.24, 7.41], [5.75, 5.44, 7.33], [5.75, 1.93, 8.0], [2.87, 3.68, 8.6], [0.0, 9.44, 8.66], [5.75, 5.78, 8.87], [5.75, 1.92, 9.68], [5.74, 7.51, 9.05], [1.52, 5.1, 9.58], [4.23, 5.1, 9.58], [1.41, 10.14, 10.1], [4.34, 10.14, 10.1], [2.87, 7.79, 10.14], [2.87, 2.27, 10.19], [2.88, 9.35, 10.68], [5.75, 0.58, 11.27], [2.87, 5.9, 11.11], [2.87, 2.47, 11.82], [2.88, 9.43, 12.34], [2.87, 4.08, 12.2], [4.34, 1.71, 12.45], [1.4, 1.71, 12.45], [4.27, 6.75, 12.62], [1.48, 6.75, 12.62], [0.0, 4.41, 12.76], [0.0, 9.78, 12.76], [0.0, 5.99, 13.25], [2.88, 7.93, 13.83], [0.0, 2.56, 13.83], [0.0, 9.87, 14.42], [0.0, 6.09, 14.91], [0.0, 0.72, 14.91], [1.48, 9.09, 15.02], [4.28, 9.09, 15.02], [1.4, 3.44, 15.25], [4.35, 3.44, 15.25], [2.88, 1.08, 15.36], [2.88, 6.44, 15.36], [2.88, 2.67, 15.85], [0.0, 4.61, 16.44], [2.88, 9.97, 16.44], [2.88, 6.54, 17.03], [2.88, 2.77, 17.52], [2.88, 8.13, 17.52], [4.35, 5.77, 17.63], [1.4, 5.77, 17.63], [4.28, 0.12, 17.86], [1.48, 0.12, 17.86], [0.0, 8.49, 17.96], [0.0, 3.12, 17.97], [0.0, 10.08, 18.46], [2.88, 1.28, 19.05], [0.0, 6.65, 19.05], [0.0, 3.22, 19.63], [0.02, 10.17, 20.12], [0.01, 4.8, 20.13], [1.48, 2.46, 20.26], [4.26, 2.47, 20.25], [1.43, 7.48, 20.48], [4.36, 7.49, 20.49], [2.87, 5.15, 20.68], [2.9, 10.54, 20.59], [2.89, 6.74, 21.13], [0.03, 8.65, 21.6], [2.85, 3.31, 21.71], [2.91, 10.61, 22.23], [2.91, 6.88, 22.8], [2.84, 1.46, 22.76], [4.43, 9.87, 22.77], [1.45, 9.78, 22.78], [4.19, 4.23, 23.17], [1.48, 4.23, 23.25], [5.67, 1.92, 23.09], [0.07, 7.16, 23.17], [5.69, 3.47, 23.74], [2.87, 5.45, 24.36], [0.08, 0.06, 24.07], [0.06, 7.28, 24.82], [5.65, 3.42, 25.38], [5.57, 8.87, 25.25], [1.59, 6.77, 25.54], [4.56, 6.18, 25.48], [5.5, 6.4, 48.67], [3.98, 4.79, 48.63], [4.59, 3.29, 46.97], [2.52, 10.24, 46.73], [4.44, 8.33, 47.22], [1.93, 5.64, 47.23], [3.5, 1.47, 45.91], [0.6, 9.37, 45.8], [0.57, 4.13, 45.72], [3.37, 6.82, 45.51], [1.98, 8.15, 44.26], [4.9, 5.48, 44.32], [2.04, 2.77, 44.28], [4.95, 0.1, 44.32], [0.58, 6.82, 42.98], [3.58, 4.14, 42.86], [3.34, 9.51, 42.86], [0.58, 1.45, 42.74], [4.9, 2.8, 41.43], [2.02, 0.11, 41.43], [4.89, 8.16, 41.43], [2.02, 5.48, 41.43], [3.46, 1.46, 40.12], [0.7, 9.5, 40.0], [0.46, 4.14, 40.0], [3.46, 6.82, 39.88], [2.02, 8.16, 38.57], [4.89, 5.48, 38.57], [2.02, 2.8, 38.57], [4.9, 0.11, 38.57], [0.58, 6.82, 37.26], [3.58, 4.14, 37.14], [3.34, 9.51, 37.14], [0.58, 1.45, 37.02], [4.9, 2.8, 35.71], [2.02, 0.11, 35.71], [4.89, 8.16, 35.71], [2.02, 5.48, 35.71], [3.46, 1.46, 34.4], [0.7, 9.5, 34.27], [0.46, 4.14, 34.28], [3.46, 6.82, 34.15], [2.02, 8.16, 32.84], [4.89, 5.48, 32.84], [2.02, 2.8, 32.85], [4.9, 0.11, 32.85], [0.58, 6.82, 31.53], [3.55, 4.19, 31.43], [3.3, 9.55, 31.41], [0.58, 1.47, 31.29], [4.91, 2.85, 30.01], [2.0, 0.15, 29.88], [4.85, 8.14, 30.04], [1.96, 5.46, 29.95], [3.42, 1.68, 28.7], [0.67, 9.35, 28.58], [0.53, 4.05, 28.46], [3.42, 6.82, 28.45], [2.16, 8.21, 27.0], [4.9, 5.43, 27.26], [2.3, 3.15, 26.8], [4.84, 0.13, 27.37], [2.96, 10.09, 25.81], [1.34, 0.85, 26.08]], "relaxed_positions_A": [[4.36, 2.77, 7.5], [1.38, 2.78, 7.51], [0.0, 0.24, 7.41], [5.75, 5.44, 7.33], [5.75, 1.93, 8.0], [2.87, 3.68, 8.6], [0.0, 9.44, 8.66], [5.75, 5.78, 8.87], [5.75, 1.92, 9.68], [5.74, 7.51, 9.05], [1.52, 5.1, 9.58], [4.23, 5.1, 9.58], [1.41, 10.14, 10.1], [4.34, 10.14, 10.1], [2.87, 7.79, 10.14], [2.87, 2.27, 10.19], [2.88, 9.35, 10.68], [5.75, 0.58, 11.27], [2.87, 5.9, 11.11], [2.87, 2.47, 11.82], [2.88, 9.43, 12.34], [2.87, 4.08, 12.2], [4.34, 1.71, 12.45], [1.4, 1.71, 12.45], [4.27, 6.75, 12.62], [1.48, 6.75, 12.62], [0.0, 4.41, 12.76], [0.0, 9.78, 12.76], [0.0, 5.99, 13.25], [2.88, 7.93, 13.83], [0.0, 2.56, 13.83], [0.0, 9.87, 14.42], [0.0, 6.09, 14.91], [0.0, 0.72, 14.91], [1.48, 9.09, 15.02], [4.28, 9.09, 15.02], [1.4, 3.44, 15.25], [4.35, 3.44, 15.25], [2.88, 1.08, 15.36], [2.88, 6.44, 15.36], [2.88, 2.67, 15.85], [0.0, 4.61, 16.44], [2.88, 9.97, 16.44], [2.88, 6.54, 17.03], [2.88, 2.77, 17.52], [2.88, 8.13, 17.52], [4.35, 5.77, 17.63], [1.4, 5.77, 17.63], [4.28, 0.12, 17.86], [1.48, 0.12, 17.86], [0.0, 8.49, 17.96], [0.0, 3.12, 17.97], [0.0, 10.08, 18.46], [2.88, 1.28, 19.05], [0.0, 6.65, 19.05], [0.0, 3.22, 19.63], [0.01, 10.16, 20.11], [0.01, 4.8, 20.12], [1.47, 2.45, 20.24], [4.26, 2.47, 20.24], [1.43, 7.47, 20.46], [4.35, 7.48, 20.47], [2.88, 5.13, 20.62], [2.88, 10.52, 20.55], [2.89, 6.71, 21.12], [0.03, 8.62, 21.61], [2.84, 3.31, 21.71], [2.9, 10.59, 22.2], [2.91, 6.79, 22.78], [2.83, 1.44, 22.72], [4.41, 9.83, 22.73], [1.44, 9.76, 22.76], [4.19, 4.2, 23.15], [1.46, 4.21, 23.18], [5.66, 1.89, 23.04], [0.08, 7.13, 23.14], [5.69, 3.43, 23.69], [2.86, 5.37, 24.42], [0.05, 0.03, 24.04], [0.07, 7.27, 24.79], [5.69, 3.37, 25.33], [5.56, 8.87, 25.22], [1.6, 6.79, 25.51], [4.59, 6.16, 25.46], [5.52, 6.43, 48.64], [4.0, 4.83, 48.6], [4.61, 3.32, 46.94], [2.54, 10.27, 46.7], [4.46, 8.36, 47.19], [1.95, 5.67, 47.2], [3.52, 1.5, 45.88], [0.62, 9.4, 45.77], [0.59, 4.16, 45.69], [3.39, 6.85, 45.48], [2.0, 8.19, 44.23], [4.92, 5.51, 44.29], [2.06, 2.8, 44.25], [4.97, 0.14, 44.29], [0.6, 6.85, 42.95], [3.6, 4.17, 42.83], [3.36, 9.54, 42.83], [0.6, 1.48, 42.71], [4.92, 2.83, 41.4], [2.04, 0.14, 41.4], [4.92, 8.2, 41.4], [2.04, 5.51, 41.4], [3.48, 1.49, 40.09], [0.72, 9.53, 39.97], [0.48, 4.17, 39.97], [3.48, 6.85, 39.85], [2.04, 8.19, 38.54], [4.92, 5.51, 38.54], [2.04, 2.83, 38.54], [4.92, 0.15, 38.54], [0.6, 6.85, 37.23], [3.6, 4.17, 37.11], [3.36, 9.54, 37.11], [0.6, 1.48, 36.99], [4.92, 2.83, 35.68], [2.04, 0.14, 35.68], [4.92, 8.2, 35.68], [2.04, 5.51, 35.68], [3.48, 1.49, 34.37], [0.72, 9.53, 34.24], [0.48, 4.17, 34.24], [3.48, 6.85, 34.12], [2.04, 8.19, 32.81], [4.92, 5.51, 32.81], [2.04, 2.83, 32.82], [4.92, 0.15, 32.82], [0.6, 6.85, 31.5], [3.58, 4.21, 31.38], [3.31, 9.59, 31.36], [0.6, 1.49, 31.25], [4.94, 2.89, 29.98], [2.04, 0.21, 29.84], [4.87, 8.17, 30.02], [1.98, 5.49, 29.93], [3.44, 1.76, 28.62], [0.7, 9.37, 28.56], [0.56, 4.09, 28.41], [3.43, 6.87, 28.42], [2.18, 8.26, 26.98], [4.92, 5.49, 27.28], [2.27, 3.18, 26.7], [4.88, 0.16, 27.37], [3.0, 10.12, 25.77], [1.34, 0.85, 26.04]], "largest_force_eV_per_A": 0.072}, "notes_on_the_results": {"known_limit": "Our DFT code often warns that a k-mesh, which is shifted off Γ, lacks the crystal's symmetry. For 107 bulk crystals with that warning, the HSE06 gaps were within 0.1 eV of VASP's. Its effect on the slabs is untested. ", "warnings": ["InVO₄'s bare levels, and so the dipole, are those of its partly filled plane, and may be far from a real surface's. So may the line-up, where the crystals hardly bond.", "ZnSnP₂'s bare levels, and so the dipole, are those of its partly filled plane, and may be far from a real surface's. So may the line-up, where the crystals hardly bond."]}, "run_times": ["structure search with the learned potential PET-MAD and D3 (148 atoms): 484 s on 16 vCPUs (AMD EPYC).", "r²SCAN+rVV10 potentials and edges of a bulk crystal in our DFT code, 2 runs (8 to 12 atoms): 7 to 9 s each on 16 vCPUs (AMD EPYC).", "HSE06 band edges of a bulk crystal in our DFT code, 2 runs (8 to 12 atoms): 9 to 11 s each on 16 vCPUs (AMD EPYC, Intel Xeon).", "r²SCAN+rVV10 relaxation of a slab in our DFT code, 3 runs (64 to 148 atoms): 43 to 1,118 s each on 16 vCPUs (AMD EPYC, Intel Xeon).", "r²SCAN+rVV10 single point of a slab in our DFT code, 3 runs (64 to 148 atoms): 28 to 373 s each on 16 vCPUs (AMD EPYC, Intel Xeon)."]}